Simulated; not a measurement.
{"property": "segregation of a dopant, solute or vacancy to a planar fault", "host": "InSb", "host_structure": "zinc-blende", "fault": "intrinsic stacking fault on (1 1 1)", "guest": "Ge on a site of Sb, at a charge of −1", "series": ["Guests on sites of Sb at the intrinsic stacking fault on (1 1 1) in zinc-blende InSb"], "definition": "A segregation energy is that of the cell with the guest at a site, less that with it at the reference, 8.1 Å from the fault's middle. A negative one means that the fault binds the guest. The cell has a uniform background of opposite charge, and no free carriers. The record is for this charge alone, which needn't be the stable one. The fault is polar: in r²SCAN an electron's potential energy steps by +0.004 eV across it, as the height rises towards the cation face. So a negative guest lies 0.004 eV higher anywhere above the fault, until free carriers screen the step. Its energies are shifted to count from the crystal on the other side, with the repeated cell's own field taken out. Every method takes r²SCAN's step, so they agree more than they otherwise would. ", "method": "r²SCAN in VASP 6.6.1, with plane waves and PAW, in a fixed periodic cell of 120 sites, in which the faults lie 19 Å apart and the guest 16.1 Å from its images. The learned potential PET-MAD, which knows no charge, relaxed 20 starts, with the guest or its neighbours pushed off each site. r²SCAN relaxed every atom, from each ideal site, shaken and without symmetry. It took the PAW files Sb_GW, In and Ge_d, and our own optimiser moved the atoms. Any Bader charges are critic2's, on VASP's grid, and any moments are within the PAW spheres. The plane waves had a cutoff of 390 eV, with Gaussian smearing of 0.01 eV, and energies are taken to zero width. The k-mesh was 2×2×1, shifted off Γ. Each final structure was run with and without spin, unless it had closed shells and a gap of over 0.4 eV, and the lower state kept. HSE06 and PBEsol repeated the main sites as single points on r²SCAN's structures, at 390 and 390 eV. The structures were scaled by 0.996 for PBEsol, which brings the pure host to that functional's own volume. HSE06 began from r²SCAN's spin, at the one k-point (¼, ¼, ¼) and with a coarser grid for the orbitals, and its energies add r²SCAN's change from those to its own mesh and grid. There is no spin–orbit coupling, and no vibration or temperature. Neighbours are listed out to 3.47 Å, or to 1.22 times the nearest one's distance if that is more. The clean fault's and the perfect crystal's values are from smaller cells, with their own meshes and cutoffs. VASP's warning BRMIX is harmless where it comes from starting a charged cell with neutral atoms' densities.", "known_errors": "No segregation energy has been checked against a measurement. Wider or longer cells moved ten guests' energies by 0.003 eV (3%) on average, and at most by 0.019. A search with about three times the starts, and harder shakes, changed one of 32 cases drawn at random by over 0.01 eV: an interstitial H, by 0.08. None of those guests had a lone pair. Any checks and tests that are quoted were made in another program, our DFT code, on like cells. On 33 cases in semiconductors, the two programs' segregation energies differed on average by 0.005 eV (2%) in r²SCAN and 0.004 (2%) in HSE06, and at most by 0.04 of 1.5 eV.", "segregation_energy_on_the_site_nearest_the_fault's_middle_eV": {"r2SCAN": 0.04, "HSE06": 0.033, "PBEsol": 0.039}, "agreement": "The methods agree on the sign. They span 0.007, or 19% of their mean size.", "lowest_site_near_the_fault": {"height_ang": -4.28, "segregation_energy_eV": {"r2SCAN": 0.012, "HSE06": 0.009, "PBEsol": 0.012}}, "sites": [{"height_ang": -0.48, "segregation_energy_eV": {"r2SCAN": 0.04, "HSE06": 0.033, "PBEsol": 0.039}, "r2SCAN": {"without_the_guest": {"stacking": "hexagonal", "neighbours_ang": "3 In at 2.844, 1 In at 2.855"}, "neighbours_ang": "3 In at 2.639, 1 In at 2.649", "move_off_the_site_ang": 0.0, "bader_charge_e": -0.4, "gap_on_a_mesh_that_misses_the_band_edges_eV": 1.18}}, {"height_ang": 3.33, "segregation_energy_eV": {"r2SCAN": 0.025, "HSE06": 0.021, "PBEsol": 0.023}, "r2SCAN": {"without_the_guest": {"stacking": "hexagonal", "neighbours_ang": "3 In at 2.843, 1 In at 2.854"}, "neighbours_ang": "3 In at 2.638, 1 In at 2.650", "move_off_the_site_ang": 0.01, "bader_charge_e": -0.4, "gap_on_a_mesh_that_misses_the_band_edges_eV": 1.2}}, {"height_ang": -4.28, "segregation_energy_eV": {"r2SCAN": 0.012, "HSE06": 0.009, "PBEsol": 0.012}, "r2SCAN": {"without_the_guest": {"stacking": "cubic", "neighbours_ang": "4 In at 2.843"}, "neighbours_ang": "4 In at 2.639", "move_off_the_site_ang": 0.0, "bader_charge_e": -0.4, "gap_on_a_mesh_that_misses_the_band_edges_eV": 1.2}}, {"height_ang": 7.12, "segregation_energy_eV": {"r2SCAN": 0.004}, "r2SCAN": {"without_the_guest": {"stacking": "cubic", "neighbours_ang": "4 In at 2.842"}, "neighbours_ang": "4 In at 2.638", "move_off_the_site_ang": 0.01, "bader_charge_e": -0.4, "gap_on_a_mesh_that_misses_the_band_edges_eV": 1.22}}, {"height_ang": -8.07, "role": "the reference", "stands_at_eV": 0.0, "r2SCAN": {"without_the_guest": {"stacking": "cubic", "neighbours_ang": "4 In at 2.842"}, "neighbours_ang": "4 In at 2.637", "move_off_the_site_ang": 0.0, "bader_charge_e": -0.4, "gap_on_a_mesh_that_misses_the_band_edges_eV": 1.22}}], "clean_fault_r2SCAN": {"energy_mJ_per_m2": 34.8, "expansion_along_the_normal_ang": 0.02, "volume_for_each_site_ang3": 35.42}, "perfect_crystal_r2SCAN": {"space_group": "F-43m (216)", "unstrained_cell_to_which_the_indices_refer": {"a_ang": 6.566, "b_ang": 6.566, "c_ang": 6.566, "alpha": 90.0, "beta": 90.0, "gamma": 90.0}, "bulk_modulus_at_fixed_shape_and_sites_GPa": 43, "unstrained_gap_on_its_own_denser_mesh_eV": 0.0}, "structures_r2SCAN": {"about": "The atoms are those nearest the guest, in Å from it, with z along the fault's normal.", "cell_ang": [[13.928, -8.041, 0.0], [0.0, 16.083, 0.0], [0.0, 0.0, 18.974]], "at_a_height_of_-0.48_ang": ["Ge 0.000 0.000 0.000", "In 2.154 1.241 0.883", "In 0.000 -2.488 0.883", "In -2.156 1.241 0.884", "In 0.000 -0.002 -2.649", "Sb 2.317 3.976 0.012", "Sb -2.317 3.976 0.012", "Sb 4.603 0.015 0.012", "Sb -4.603 0.015 0.011", "Sb -2.286 -3.996 0.012", "Sb 2.286 -3.997 0.011", "Sb 2.287 1.318 -3.781", "Sb -2.286 1.319 -3.782", "Sb -2.308 1.331 3.764", "Sb 2.309 1.331 3.764", "Sb 0.000 -2.667 3.764", "Sb 0.001 -2.643 -3.782", "In 0.001 -0.001 4.755"], "at_the_reference": ["Ge 0.000 0.000 0.000", "In 0.000 0.000 -2.636", "In -2.156 -1.243 0.872", "In 2.154 -1.243 0.876", "In 0.000 2.489 0.874", "Sb 2.286 1.320 -3.761", "Sb -0.001 -2.640 -3.761", "Sb -2.287 1.320 -3.761", "Sb -2.315 -1.336 3.741", "Sb -0.001 2.673 3.742", "Sb 2.314 -1.336 3.743", "Sb 4.602 -0.015 0.014", "Sb 2.315 -3.977 0.013", "Sb 2.287 3.994 0.014", "Sb -2.315 -3.978 0.014", "Sb -4.604 -0.015 0.013", "Sb -2.288 3.995 0.013"]}, "run_times": ["r²SCAN relaxation of the perfect crystal, in VASP (2 atoms): 174 s on 16 vCPUs (AMD EPYC).", "r²SCAN relaxation of a fault, with single points of it and of the perfect crystal, in VASP, 2 runs (10 to 28 atoms): 151 to 492 s each on 32 vCPUs (Intel Xeon).", "a search of a guest's sites and forms on the learned potential PET-MAD (120 atoms): 75 s on 16 vCPUs (AMD EPYC).", "r²SCAN runs of the wide cell without a guest, in VASP, 2 runs (120 atoms): 644 to 1,441 s each on 32 vCPUs (AMD EPYC).", "r²SCAN relaxation and single point of a guest at one site, in VASP, 5 runs (120 atoms): 1,027 to 1,239 s each on 32 vCPUs (AMD EPYC, Intel Xeon).", "HSE06 single points on r²SCAN's structures, in VASP, 4 runs (120 atoms): 1,238 to 2,360 s each on 32 vCPUs (AMD EPYC, Intel Xeon).", "PBEsol search for the perfect crystal's volume, in VASP (2 atoms): 21 s on 16 vCPUs (Intel Xeon).", "PBEsol single points on r²SCAN's structures, in VASP, 4 runs (120 atoms): 252 to 493 s each on 32 vCPUs (AMD EPYC, Intel Xeon)."]}